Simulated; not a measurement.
{"series": "Thermal ALD from MoO2(acac)2 and O2", "what_changes": "the film or its face", "about": "These values are gathered from the members' own records, and the series may have further members that aren't given here. A pair of members is compared in the methods that have both. The methods disagree on it if two put it in opposite orders, each by more than any stated margin, and it's otherwise too close to tell if one is within that margin. Signs are counted likewise. A percentage is null where the mean size is within the margin. Agreement between methods doesn't show that they're right.", "quantities": [{"quantity": "the lowest temperature at which one dose of the precursor by itself leaves a C atom a nm² in broken ligands, in K", "methods_and_checks": ["Our own mean-field simulations of thermal ALD on one face of the film, every 25 °C from 50 to 650 °C, with rate constants from plane-wave DFT: rev-vdW-DF2's structures and vibrations, and each functional's single points. Doses are 10 Pa of the precursor for 2 s and 100 Pa of each co-reactant for 10 s. optB88-vdW is close kin to rev-vdW-DF2, and RPBE has no dispersion, which can give a molecule a false barrier to landing. The model has only the film's own surface and buries free carbon only where a quantity says so, so it can miss the decomposition that ends a real window. It assumes that by-products never return, so that an uphill cycle can run, that a dose of Si or B limits itself, and that just one layer of a compound film can react in a cycle, and mixes freely. It also assumes that H and a co-reactant's own species don't crowd the precursor's, though in DFT's layers they do. Many windows rest on that, so a note gives rev-vdW-DF2's value with shared crowding where it differs. Each cycle has its own list of steps, whose choice can change a carbon-bearing precursor's growth hundreds of times, and decide whether there is any. A full layer can jam, since a step's products need their whole size in it, which can give a false lack of growth. Growth can be very sensitive to those sizes: making one residue 7% smaller cut one cycle's a hundredfold, and giving fragments that differ only in H their own sizes, in place of one, moved some onsets by over 200 K, in several functionals alike. Growth counts as the film's where it's near its composition, the precursor doesn't go on depositing with its residues, and no one foreign solid stays favoured, with over one atom a nm² of its foreign elements on the face, through all the doses (in unlimited growth, the precursor's) of the last cycle, or of most of the last ones where they swing. One usually is after some dose, so a real film may be impure. Growth doesn't count as self-limited where a longer dose of the precursor, or of a co-reactant with Al or Zn, was found to raise the deposit steeply, to several layers. All four functionals put every checked deposition from a halide, a carbonyl or RuO4 too far uphill, by about half of its enthalpy's mean size, so a lack of growth, or etching, may be false even where they agree. This model missed our pass mark against published processes (70% of each outcome right, and temperatures within 50 K, better than guessing their median and 75% in order). So did an earlier version, whose cases guided its changes. It ran at its own doses, on flat faces, and is fitted to no case, but wasn't built blind to any. Growth counted, self-limited or not, at any temperature that the paper tried, unless one foreign solid stayed favoured. The figures are rev-vdW-DF2's. Its new cases are too few for a pass. Of 6 processes that grew the metal, it grew it in 3, but all of those are just old cases with one more dose. In 6 that grew an oxide or a nitride, it grew no metal, but nothing else either. For 7 precursors, its temperatures of decomposition were a mean 219 K from the published ones (42% of the absolute temperature; +162 K with its sign), or 120 K (23%; +40 K) if their carbon can become graphite, against 85 K for guessing their median. Many of the published ones are only upper bounds, and one is disputed. On the old cases, which are no test of the changes, it grew the metal in 19 of the 24 that did (RPBE in 4, and rev-vdW-DF2 in 2 if every adsorbate crowds every other), and wrongly in 3 of the 11 that didn't. It was off by 78 K (16%; +58 K) in 18 lowest reported temperatures of growth, against 47 K for guessing, and by 267 K (50%; +255 K) in 8 of decomposition, or 126 K (24%; +37 K) with graphite, against 86 K. Temperatures outside 50 to 650 °C count as those ends, and without graphite 9 of the 15 precursors didn't decompose below 650 °C. Most of the processes that grew the metal burn the ligands of Ru, Rh or Ir, and none confirms the model's growth from a chloride, or of a silicide or an aluminide. The model also missed our pass mark on published processes for Co, Cu, Ni, Pt, W and four nitrides, with no silicide or aluminide among them. They were listed beforehand, but the model was then changed after runs on closely related cycles, and a few weren't calculated. In rev-vdW-DF2 it grew the metal in 13 of 15 that did (7 if every adsorbate crowds every other, and 4 in RPBE), though two of those were only a Cu precursor's own decomposition. The count stayed at 13 until more of nitrogen's steps were added, which made it 14, but that came after these results had been seen, so the gain is no test. It grew the metal in just 2 of 12 more that had been set aside as poorer tests. It grew a conducting nitride in 2 of 10 that did, and only from 450 °C. Of 28 that gave an oxide, another nitride or nothing, it wrongly grew the conductor in 11 (4 with that crowding), and nothing in 14. With O₂ or O₃ as the only co-reactant, all 12 processes of Co, Cu, Ni and W really gave oxides, but it gave the metal in 7. It was off by a mean 122 K (23% of the absolute temperature; +89 K with its sign) in 11 lowest reported temperatures of growth, most of all on the nitrides, against 79 K for guessing their median. In 11 temperatures of decomposition, many only bounds and none on Cu or Ni, it was off by 264 K (51%; +264 K), or 135 K (26%; +84 K) with graphite, against 66 K. Those figures count as 650 °C the 2 that didn't grow below that, and the 7 that didn't decompose (1 with graphite)."], "members": [{"member": "Mo(110)", "note": "Perhaps lower in rev-vdW-DF2, r²SCAN+rVV10, optB88-vdW and RPBE. The precursor's carbon has no sink in the model's main runs, so any that stays shuts the face, and limits the growth by assumption. A lack of deposition by the precursor alone, or a window's upper end, is therefore no sign that it's stable. In the other limit, if its carbon can also become graphite with no barrier, which may be too easy, the precursor alone first goes on depositing at 625 °C in rev-vdW-DF2. Only bare C atoms and chains become graphite, so any other fragments can jam the face, and delay that by over 100 K. Near or below the simulated amounts of O*, DFT's layers rebuild the face or react, so their saturation is unsure, and a real face may go on reacting.", "rev-vdW-DF2": 323.0, "r²SCAN+rVV10": 323.0, "optB88-vdW": 323.0, "RPBE": 323.0}, {"member": "Mo(111)", "note": "Perhaps lower in rev-vdW-DF2, r²SCAN+rVV10, optB88-vdW and RPBE. As the precursor lands, a ligand already lets go of much of its hold on the metal, so its binding includes that, and its first barriers aren't those of the whole molecule. Whether a search finds such a form is partly chance, and can make similar precursors' binding differ by over 2 eV. The precursor's carbon has no sink in the model's main runs, so any that stays shuts the face, and limits the growth by assumption. A lack of deposition by the precursor alone, or a window's upper end, is therefore no sign that it's stable. In the other limit, if its carbon can also become graphite with no barrier, which may be too easy, the precursor alone first goes on depositing at 475 °C in rev-vdW-DF2. Only bare C atoms and chains become graphite, so any other fragments can jam the face, and delay that by over 100 K. Near or below the simulated amounts of O*, DFT's layers rebuild the face or react, so their saturation is unsure, and a real face may go on reacting.", "rev-vdW-DF2": 323.0, "r²SCAN+rVV10": 323.0, "optB88-vdW": 323.0, "RPBE": 323.0}, {"member": "Mo(321)", "note": "Perhaps lower in rev-vdW-DF2, r²SCAN+rVV10, optB88-vdW and RPBE. In the model all sites are alike, and each fragment and top has the best place that was found, so on this face every site can act as the step's edge, and the terraces have no paths of their own. As the precursor lands, a ligand already lets go of much of its hold on the metal, so its binding includes that, and its first barriers aren't those of the whole molecule. Whether a search finds such a form is partly chance, and can make similar precursors' binding differ by over 2 eV. The precursor's carbon has no sink in the model's main runs, so any that stays shuts the face, and limits the growth by assumption. A lack of deposition by the precursor alone, or a window's upper end, is therefore no sign that it's stable. In the other limit, if its carbon can also become graphite with no barrier, which may be too easy, the precursor alone first goes on depositing at 500 °C in rev-vdW-DF2. Only bare C atoms and chains become graphite, so any other fragments can jam the face, and delay that by over 100 K. Near or below the simulated amounts of C* and O*, DFT's layers rebuild the face or react, so their saturation is unsure, and a real face may go on reacting.", "rev-vdW-DF2": 323.0, "r²SCAN+rVV10": 323.0, "optB88-vdW": 323.0, "RPBE": 323.0}], "agreement": {"margin": 25.0, "all methods but RPBE": {"on_each_member's_sign": {"agree": 3, "disagree": 0}, "on_each_pair's_order": {"agree": 0, "disagree": 0, "too_close_to_tell": 3}}, "all methods": {"on_each_member's_sign": {"agree": 3, "disagree": 0}, "on_each_pair's_order": {"agree": 0, "disagree": 0, "too_close_to_tell": 3}}, "r²SCAN+rVV10 against rev-vdW-DF2": {"on_each_member's_sign": {"agree": 3, "disagree": 0}, "on_each_pair's_order": {"agree": 0, "disagree": 0, "too_close_to_tell": 3}, "mean_difference": 0.0, "mean_absolute_difference_as_percent_of_the_mean_size": 0.0, "mean_absolute_difference_in_changes_between_members_as_percent_of_their_mean_size": null}, "optB88-vdW against rev-vdW-DF2": {"on_each_member's_sign": {"agree": 3, "disagree": 0}, "on_each_pair's_order": {"agree": 0, "disagree": 0, "too_close_to_tell": 3}, "mean_difference": 0.0, "mean_absolute_difference_as_percent_of_the_mean_size": 0.0, "mean_absolute_difference_in_changes_between_members_as_percent_of_their_mean_size": null}, "RPBE against rev-vdW-DF2": {"on_each_member's_sign": {"agree": 3, "disagree": 0}, "on_each_pair's_order": {"agree": 0, "disagree": 0, "too_close_to_tell": 3}, "mean_difference": 0.0, "mean_absolute_difference_as_percent_of_the_mean_size": 0.0, "mean_absolute_difference_in_changes_between_members_as_percent_of_their_mean_size": null}}}, {"quantity": "the lowest temperature at which the precursor by itself goes on depositing if its carbon can also become graphite with no barrier, in K", "methods_and_checks": ["Our own mean-field simulations of thermal ALD on one face of the film, every 25 °C from 50 to 650 °C, with rate constants from plane-wave DFT: rev-vdW-DF2's structures and vibrations, and each functional's single points. Doses are 10 Pa of the precursor for 2 s and 100 Pa of each co-reactant for 10 s. optB88-vdW is close kin to rev-vdW-DF2, and RPBE has no dispersion, which can give a molecule a false barrier to landing. The model has only the film's own surface and buries free carbon only where a quantity says so, so it can miss the decomposition that ends a real window. It assumes that by-products never return, so that an uphill cycle can run, that a dose of Si or B limits itself, and that just one layer of a compound film can react in a cycle, and mixes freely. It also assumes that H and a co-reactant's own species don't crowd the precursor's, though in DFT's layers they do. Many windows rest on that, so a note gives rev-vdW-DF2's value with shared crowding where it differs. Each cycle has its own list of steps, whose choice can change a carbon-bearing precursor's growth hundreds of times, and decide whether there is any. A full layer can jam, since a step's products need their whole size in it, which can give a false lack of growth. Growth can be very sensitive to those sizes: making one residue 7% smaller cut one cycle's a hundredfold, and giving fragments that differ only in H their own sizes, in place of one, moved some onsets by over 200 K, in several functionals alike. Growth counts as the film's where it's near its composition, the precursor doesn't go on depositing with its residues, and no one foreign solid stays favoured, with over one atom a nm² of its foreign elements on the face, through all the doses (in unlimited growth, the precursor's) of the last cycle, or of most of the last ones where they swing. One usually is after some dose, so a real film may be impure. Growth doesn't count as self-limited where a longer dose of the precursor, or of a co-reactant with Al or Zn, was found to raise the deposit steeply, to several layers. All four functionals put every checked deposition from a halide, a carbonyl or RuO4 too far uphill, by about half of its enthalpy's mean size, so a lack of growth, or etching, may be false even where they agree. This model missed our pass mark against published processes (70% of each outcome right, and temperatures within 50 K, better than guessing their median and 75% in order). So did an earlier version, whose cases guided its changes. It ran at its own doses, on flat faces, and is fitted to no case, but wasn't built blind to any. Growth counted, self-limited or not, at any temperature that the paper tried, unless one foreign solid stayed favoured. The figures are rev-vdW-DF2's. Its new cases are too few for a pass. Of 6 processes that grew the metal, it grew it in 3, but all of those are just old cases with one more dose. In 6 that grew an oxide or a nitride, it grew no metal, but nothing else either. For 7 precursors, its temperatures of decomposition were a mean 219 K from the published ones (42% of the absolute temperature; +162 K with its sign), or 120 K (23%; +40 K) if their carbon can become graphite, against 85 K for guessing their median. Many of the published ones are only upper bounds, and one is disputed. On the old cases, which are no test of the changes, it grew the metal in 19 of the 24 that did (RPBE in 4, and rev-vdW-DF2 in 2 if every adsorbate crowds every other), and wrongly in 3 of the 11 that didn't. It was off by 78 K (16%; +58 K) in 18 lowest reported temperatures of growth, against 47 K for guessing, and by 267 K (50%; +255 K) in 8 of decomposition, or 126 K (24%; +37 K) with graphite, against 86 K. Temperatures outside 50 to 650 °C count as those ends, and without graphite 9 of the 15 precursors didn't decompose below 650 °C. Most of the processes that grew the metal burn the ligands of Ru, Rh or Ir, and none confirms the model's growth from a chloride, or of a silicide or an aluminide. The model also missed our pass mark on published processes for Co, Cu, Ni, Pt, W and four nitrides, with no silicide or aluminide among them. They were listed beforehand, but the model was then changed after runs on closely related cycles, and a few weren't calculated. In rev-vdW-DF2 it grew the metal in 13 of 15 that did (7 if every adsorbate crowds every other, and 4 in RPBE), though two of those were only a Cu precursor's own decomposition. The count stayed at 13 until more of nitrogen's steps were added, which made it 14, but that came after these results had been seen, so the gain is no test. It grew the metal in just 2 of 12 more that had been set aside as poorer tests. It grew a conducting nitride in 2 of 10 that did, and only from 450 °C. Of 28 that gave an oxide, another nitride or nothing, it wrongly grew the conductor in 11 (4 with that crowding), and nothing in 14. With O₂ or O₃ as the only co-reactant, all 12 processes of Co, Cu, Ni and W really gave oxides, but it gave the metal in 7. It was off by a mean 122 K (23% of the absolute temperature; +89 K with its sign) in 11 lowest reported temperatures of growth, most of all on the nitrides, against 79 K for guessing their median. In 11 temperatures of decomposition, many only bounds and none on Cu or Ni, it was off by 264 K (51%; +264 K), or 135 K (26%; +84 K) with graphite, against 66 K. Those figures count as 650 °C the 2 that didn't grow below that, and the 7 that didn't decompose (1 with graphite)."], "members": [{"member": "Mo(110)", "note": "No temperature can be given in r²SCAN+rVV10 and RPBE. The precursor's carbon has no sink in the model's main runs, so any that stays shuts the face, and limits the growth by assumption. A lack of deposition by the precursor alone, or a window's upper end, is therefore no sign that it's stable. In the other limit, if its carbon can also become graphite with no barrier, which may be too easy, the precursor alone first goes on depositing at 625 °C in rev-vdW-DF2. Only bare C atoms and chains become graphite, so any other fragments can jam the face, and delay that by over 100 K. Near or below the simulated amounts of O*, DFT's layers rebuild the face or react, so their saturation is unsure, and a real face may go on reacting.", "rev-vdW-DF2": 898.0, "optB88-vdW": 898.0}, {"member": "Mo(111)", "note": "As the precursor lands, a ligand already lets go of much of its hold on the metal, so its binding includes that, and its first barriers aren't those of the whole molecule. Whether a search finds such a form is partly chance, and can make similar precursors' binding differ by over 2 eV. The precursor's carbon has no sink in the model's main runs, so any that stays shuts the face, and limits the growth by assumption. A lack of deposition by the precursor alone, or a window's upper end, is therefore no sign that it's stable. In the other limit, if its carbon can also become graphite with no barrier, which may be too easy, the precursor alone first goes on depositing at 475 °C in rev-vdW-DF2. Only bare C atoms and chains become graphite, so any other fragments can jam the face, and delay that by over 100 K. Near or below the simulated amounts of O*, DFT's layers rebuild the face or react, so their saturation is unsure, and a real face may go on reacting.", "rev-vdW-DF2": 748.0, "r²SCAN+rVV10": 773.0, "optB88-vdW": 548.0, "RPBE": 623.0}, {"member": "Mo(321)", "note": "In the model all sites are alike, and each fragment and top has the best place that was found, so on this face every site can act as the step's edge, and the terraces have no paths of their own. As the precursor lands, a ligand already lets go of much of its hold on the metal, so its binding includes that, and its first barriers aren't those of the whole molecule. Whether a search finds such a form is partly chance, and can make similar precursors' binding differ by over 2 eV. The precursor's carbon has no sink in the model's main runs, so any that stays shuts the face, and limits the growth by assumption. A lack of deposition by the precursor alone, or a window's upper end, is therefore no sign that it's stable. In the other limit, if its carbon can also become graphite with no barrier, which may be too easy, the precursor alone first goes on depositing at 500 °C in rev-vdW-DF2. Only bare C atoms and chains become graphite, so any other fragments can jam the face, and delay that by over 100 K. Near or below the simulated amounts of C* and O*, DFT's layers rebuild the face or react, so their saturation is unsure, and a real face may go on reacting.", "rev-vdW-DF2": 773.0, "r²SCAN+rVV10": 823.0, "optB88-vdW": 773.0, "RPBE": 698.0}], "agreement": {"margin": 25.0, "all methods but RPBE": {"on_each_member's_sign": {"agree": 3, "disagree": 0}, "on_each_pair's_order": {"agree": 2, "disagree": 0, "too_close_to_tell": 1}}, "all methods": {"on_each_member's_sign": {"agree": 3, "disagree": 0}, "on_each_pair's_order": {"agree": 2, "disagree": 0, "too_close_to_tell": 1}}, "optB88-vdW against rev-vdW-DF2": {"on_each_member's_sign": {"agree": 3, "disagree": 0}, "on_each_pair's_order": {"agree": 2, "disagree": 0, "too_close_to_tell": 1}, "mean_difference": -66.7, "mean_absolute_difference_as_percent_of_the_mean_size": 8.3, "mean_absolute_difference_in_changes_between_members_as_percent_of_their_mean_size": 133.3}, "r²SCAN+rVV10 against rev-vdW-DF2": {"on_each_member's_sign": {"agree": 2, "disagree": 0}, "on_each_pair's_order": {"agree": 0, "disagree": 0, "too_close_to_tell": 1}, "mean_difference": 37.5, "mean_absolute_difference_as_percent_of_the_mean_size": 4.9, "mean_absolute_difference_in_changes_between_members_as_percent_of_their_mean_size": null}, "RPBE against rev-vdW-DF2": {"on_each_member's_sign": {"agree": 2, "disagree": 0}, "on_each_pair's_order": {"agree": 0, "disagree": 0, "too_close_to_tell": 1}, "mean_difference": -100.0, "mean_absolute_difference_as_percent_of_the_mean_size": 13.1, "mean_absolute_difference_in_changes_between_members_as_percent_of_their_mean_size": null}}}, {"quantity": "the width of the film's window of self-limited growth up to 400 °C, in K (25 for each temperature in it)", "methods_and_checks": ["Our own mean-field simulations of thermal ALD on one face of the film, every 25 °C from 50 to 650 °C, with rate constants from plane-wave DFT: rev-vdW-DF2's structures and vibrations, and each functional's single points. Doses are 10 Pa of the precursor for 2 s and 100 Pa of each co-reactant for 10 s. optB88-vdW is close kin to rev-vdW-DF2, and RPBE has no dispersion, which can give a molecule a false barrier to landing. The model has only the film's own surface and buries free carbon only where a quantity says so, so it can miss the decomposition that ends a real window. It assumes that by-products never return, so that an uphill cycle can run, that a dose of Si or B limits itself, and that just one layer of a compound film can react in a cycle, and mixes freely. It also assumes that H and a co-reactant's own species don't crowd the precursor's, though in DFT's layers they do. Many windows rest on that, so a note gives rev-vdW-DF2's value with shared crowding where it differs. Each cycle has its own list of steps, whose choice can change a carbon-bearing precursor's growth hundreds of times, and decide whether there is any. A full layer can jam, since a step's products need their whole size in it, which can give a false lack of growth. Growth can be very sensitive to those sizes: making one residue 7% smaller cut one cycle's a hundredfold, and giving fragments that differ only in H their own sizes, in place of one, moved some onsets by over 200 K, in several functionals alike. Growth counts as the film's where it's near its composition, the precursor doesn't go on depositing with its residues, and no one foreign solid stays favoured, with over one atom a nm² of its foreign elements on the face, through all the doses (in unlimited growth, the precursor's) of the last cycle, or of most of the last ones where they swing. One usually is after some dose, so a real film may be impure. Growth doesn't count as self-limited where a longer dose of the precursor, or of a co-reactant with Al or Zn, was found to raise the deposit steeply, to several layers. All four functionals put every checked deposition from a halide, a carbonyl or RuO4 too far uphill, by about half of its enthalpy's mean size, so a lack of growth, or etching, may be false even where they agree. This model missed our pass mark against published processes (70% of each outcome right, and temperatures within 50 K, better than guessing their median and 75% in order). So did an earlier version, whose cases guided its changes. It ran at its own doses, on flat faces, and is fitted to no case, but wasn't built blind to any. Growth counted, self-limited or not, at any temperature that the paper tried, unless one foreign solid stayed favoured. The figures are rev-vdW-DF2's. Its new cases are too few for a pass. Of 6 processes that grew the metal, it grew it in 3, but all of those are just old cases with one more dose. In 6 that grew an oxide or a nitride, it grew no metal, but nothing else either. For 7 precursors, its temperatures of decomposition were a mean 219 K from the published ones (42% of the absolute temperature; +162 K with its sign), or 120 K (23%; +40 K) if their carbon can become graphite, against 85 K for guessing their median. Many of the published ones are only upper bounds, and one is disputed. On the old cases, which are no test of the changes, it grew the metal in 19 of the 24 that did (RPBE in 4, and rev-vdW-DF2 in 2 if every adsorbate crowds every other), and wrongly in 3 of the 11 that didn't. It was off by 78 K (16%; +58 K) in 18 lowest reported temperatures of growth, against 47 K for guessing, and by 267 K (50%; +255 K) in 8 of decomposition, or 126 K (24%; +37 K) with graphite, against 86 K. Temperatures outside 50 to 650 °C count as those ends, and without graphite 9 of the 15 precursors didn't decompose below 650 °C. Most of the processes that grew the metal burn the ligands of Ru, Rh or Ir, and none confirms the model's growth from a chloride, or of a silicide or an aluminide. The model also missed our pass mark on published processes for Co, Cu, Ni, Pt, W and four nitrides, with no silicide or aluminide among them. They were listed beforehand, but the model was then changed after runs on closely related cycles, and a few weren't calculated. In rev-vdW-DF2 it grew the metal in 13 of 15 that did (7 if every adsorbate crowds every other, and 4 in RPBE), though two of those were only a Cu precursor's own decomposition. The count stayed at 13 until more of nitrogen's steps were added, which made it 14, but that came after these results had been seen, so the gain is no test. It grew the metal in just 2 of 12 more that had been set aside as poorer tests. It grew a conducting nitride in 2 of 10 that did, and only from 450 °C. Of 28 that gave an oxide, another nitride or nothing, it wrongly grew the conductor in 11 (4 with that crowding), and nothing in 14. With O₂ or O₃ as the only co-reactant, all 12 processes of Co, Cu, Ni and W really gave oxides, but it gave the metal in 7. It was off by a mean 122 K (23% of the absolute temperature; +89 K with its sign) in 11 lowest reported temperatures of growth, most of all on the nitrides, against 79 K for guessing their median. In 11 temperatures of decomposition, many only bounds and none on Cu or Ni, it was off by 264 K (51%; +264 K), or 135 K (26%; +84 K) with graphite, against 66 K. Those figures count as 650 °C the 2 that didn't grow below that, and the 7 that didn't decompose (1 with graphite)."], "members": [{"member": "Mo(110)", "note": "The precursor's carbon has no sink in the model's main runs, so any that stays shuts the face, and limits the growth by assumption. A lack of deposition by the precursor alone, or a window's upper end, is therefore no sign that it's stable. In the other limit, if its carbon can also become graphite with no barrier, which may be too easy, the precursor alone first goes on depositing at 625 °C in rev-vdW-DF2. Only bare C atoms and chains become graphite, so any other fragments can jam the face, and delay that by over 100 K. Near or below the simulated amounts of O*, DFT's layers rebuild the face or react, so their saturation is unsure, and a real face may go on reacting.", "rev-vdW-DF2": 0.0, "r²SCAN+rVV10": 0.0, "optB88-vdW": 0.0, "RPBE": 0.0}, {"member": "Mo(111)", "note": "With O2 or O3 alone, all 12 checked published processes of Co, Cu, Ni and W gave oxides, which can't grow in these cycles, so the growth of metallic Mo is probably false. As the precursor lands, a ligand already lets go of much of its hold on the metal, so its binding includes that, and its first barriers aren't those of the whole molecule. Whether a search finds such a form is partly chance, and can make similar precursors' binding differ by over 2 eV. The precursor's carbon has no sink in the model's main runs, so any that stays shuts the face, and limits the growth by assumption. A lack of deposition by the precursor alone, or a window's upper end, is therefore no sign that it's stable. In the other limit, if its carbon can also become graphite with no barrier, which may be too easy, the precursor alone first goes on depositing at 475 °C in rev-vdW-DF2. Only bare C atoms and chains become graphite, so any other fragments can jam the face, and delay that by over 100 K. MoO2 or MoO3 leaves as fast as its vapour pressure in the model allows at 650 °C in rev-vdW-DF2; 350 to 375 and 625 to 650 °C in RPBE. That rate is an upper bound, and the pressure can be several powers of ten off, so any etching, onset or end of growth there is unsure. Up to 400 °C the film is etched as MoO3 in only some functionals (350 to 400 °C in RPBE), so that may be their error. At 350 °C that gas's vapour pressure is about 1e-16 Pa in rev-vdW-DF2, 1e-20 Pa in r²SCAN+rVV10, 1e-17 Pa in optB88-vdW and 1e-5 Pa in RPBE. Near or below the simulated amounts of O*, DFT's layers rebuild the face or react, so their saturation is unsure, and a real face may go on reacting.", "rev-vdW-DF2": 0.0, "r²SCAN+rVV10": 0.0, "optB88-vdW": 0.0, "RPBE": 0.0}, {"member": "Mo(321)", "note": "In the model all sites are alike, and each fragment and top has the best place that was found, so on this face every site can act as the step's edge, and the terraces have no paths of their own. As the precursor lands, a ligand already lets go of much of its hold on the metal, so its binding includes that, and its first barriers aren't those of the whole molecule. Whether a search finds such a form is partly chance, and can make similar precursors' binding differ by over 2 eV. The precursor's carbon has no sink in the model's main runs, so any that stays shuts the face, and limits the growth by assumption. A lack of deposition by the precursor alone, or a window's upper end, is therefore no sign that it's stable. In the other limit, if its carbon can also become graphite with no barrier, which may be too easy, the precursor alone first goes on depositing at 500 °C in rev-vdW-DF2. Only bare C atoms and chains become graphite, so any other fragments can jam the face, and delay that by over 100 K. Near or below the simulated amounts of C* and O*, DFT's layers rebuild the face or react, so their saturation is unsure, and a real face may go on reacting.", "rev-vdW-DF2": 0.0, "r²SCAN+rVV10": 0.0, "optB88-vdW": 0.0, "RPBE": 0.0}], "agreement": {"margin": 25.0, "all methods but RPBE": {"on_each_member's_sign": {"agree": 0, "disagree": 0, "too_close_to_tell": 3}, "on_each_pair's_order": {"agree": 0, "disagree": 0, "too_close_to_tell": 3}}, "all methods": {"on_each_member's_sign": {"agree": 0, "disagree": 0, "too_close_to_tell": 3}, "on_each_pair's_order": {"agree": 0, "disagree": 0, "too_close_to_tell": 3}}, "r²SCAN+rVV10 against rev-vdW-DF2": {"on_each_member's_sign": {"agree": 0, "disagree": 0, "too_close_to_tell": 3}, "on_each_pair's_order": {"agree": 0, "disagree": 0, "too_close_to_tell": 3}, "mean_difference": 0.0, "mean_absolute_difference_as_percent_of_the_mean_size": null, "mean_absolute_difference_in_changes_between_members_as_percent_of_their_mean_size": null}, "optB88-vdW against rev-vdW-DF2": {"on_each_member's_sign": {"agree": 0, "disagree": 0, "too_close_to_tell": 3}, "on_each_pair's_order": {"agree": 0, "disagree": 0, "too_close_to_tell": 3}, "mean_difference": 0.0, "mean_absolute_difference_as_percent_of_the_mean_size": null, "mean_absolute_difference_in_changes_between_members_as_percent_of_their_mean_size": null}, "RPBE against rev-vdW-DF2": {"on_each_member's_sign": {"agree": 0, "disagree": 0, "too_close_to_tell": 3}, "on_each_pair's_order": {"agree": 0, "disagree": 0, "too_close_to_tell": 3}, "mean_difference": 0.0, "mean_absolute_difference_as_percent_of_the_mean_size": null, "mean_absolute_difference_in_changes_between_members_as_percent_of_their_mean_size": null}}}]}